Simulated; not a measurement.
{"formula": "Sc2Ni3Si2", "space_group": "Pbam", "property": "Bader charges", "method": {"name": "r²SCAN, with Bader's analysis of the density", "program": "our DFT code", "known_error": "In our tests on over 100 crystals, our DFT code's and VASP's mean charges of an element differed by 0.01 e in the median, and by about 0.3 e at most, in perchlorates, where our DFT code's match a calculation with all the electrons."}, "notes": ["Sites are numbered by element in the order of the structure's list, and are given only where an element's atoms differ by 0.05 e or more.", "A Bader charge is not an oxidation state: in a salt it's usually smaller, and in an alloy it also counts how the atoms share the space.", "Our own script averages the atoms' charges, and gives any maximum of the density on a bond between two like atoms of a non-metal or metalloid to those atoms.", "Electrons between the atoms, as in an electride, count as an atom's unless the density has a maximum there."], "structure": {"cell": {"a": 6.069, "b": 8.318, "c": 3.863}, "sites": [["Sc", "4g", 0.1046, 0.3317, 0], ["Ni", "2a", 0, 0, 0], ["Ni", "4h", 0.1956, 0.5843, 0.5], ["Si", "4h", 0.0748, 0.8573, 0.5]], "relaxed_in": "r²SCAN", "starting_structure": "a guess, made by putting other elements into another crystal's structure, and relaxing or resizing it with learned potentials"}, "values": {"mean_charges_e": {"Sc": 1.57, "Ni": -0.81, "Si": -0.35}, "charges_of_unlike_sites_e": {"Ni1": -0.72, "Ni2": -0.86}, "mean_basin_volumes_Å3": {"Sc": 10.5, "Ni": 15.6, "Si": 14.9}}, "ground_state": {"method": "r²SCAN", "program": "our DFT code", "energy_above_hull_meV_per_atom": 48, "magnetic_order": "none"}, "run_times": {"this_property": ["Our DFT code, r²SCAN single point with Bader charges (14 atoms, 432 k-points): 26 s on 16 vCPUs (AMD EPYC)."]}}